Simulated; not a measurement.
{"material": "Pnnm FeSe₂(101) on P-4m2 AlInAs₂(001) [zincblende (100)]", "family": "junctions of semiconductors and insulators", "design": {"substrate": "AlInAs2", "film": "FeSe2", "fit": 1}, "method": "One abrupt interface between two stoichiometric slabs in vacuum, at 0 K, with the film strained to the substrate. Indices are on the axes of each space group's standard setting. Each crystal was relaxed beforehand in r²SCAN+rVV10 in VASP. The learned potential PET-MAD ranked its faces and endings, and with D3 chose the arrangement, and but for magnetic metals and some other magnets set the film's thinning and inner displacements and each slab's far face, which DFT holds as they are. r²SCAN+rVV10 in our DFT code (PAW, 480 eV, dipole correction) relaxed up to 6 Å on each side of the interface, and the same atoms of each slab alone, for up to three pairs of endings. The values are those of the pair with the highest work of separation less the cost of its two cuts, which is the potential's less what the bare slabs gain in DFT. Band edges are those of the unstrained bulk crystals in HSE06, plus any spin–orbit shift, lined up by the atoms' potentials in each slab's middle, and followed to the interface along any field there. The spin–orbit shifts of AlInAs₂ and FeSe₂ are from r²SCAN in VASP.", "check_against_measurements": {"summary": "The valence offsets were compared with published measurements on 103 pairs, whatever face was measured, and the conduction offsets on 40, many of them derived from measured gaps. They were 0.91 and 0.93 eV off (root mean square). Half of the valence offsets were within 0.38 eV, but 19 missed by over 1 eV, and the worst by 3.9 eV. Sorted afterwards, those with a face that is said to be made neutral by a partly filled plane, or with a warning of a field, did no better than predicting no change, and those with a gap of over 6 eV were about 1.2 eV off. The work and the dipole are unchecked. About a fifth of the library was added after this comparison: most of its magnets, ordered alloys and semimetals, every crystal of over 24 atoms, and those with Pr, Nd or a noble gas.", "properties": {"valence offset": {"bar": "missed, with a mean error in a change of 0.92 eV, against a bar of 0.35 and 1.76 for predicting no change", "least_change_taken_as_resolved": "0.95 eV"}, "conduction offset": {"bar": "missed, with a mean error in a change of 0.70 eV, against a bar of 0.35 and 1.42 for predicting no change", "least_change_taken_as_resolved": "0.95 eV"}}}, "warnings": ["Under this face, AlInAs₂'s ordered cell has planes with unlike shares of In and Al, where a random alloy's are alike. So its bare levels and the values belong to this ordering and ending, and needn't be the alloy's.", "AlInAs₂ is a small ordered cell, which stands for a crystal whose mixed atoms are usually disordered. Its gap and band edges may differ from a random one's by a few tenths of an eV.", "Nothing tests how far the two crystals would react in time, or whether this interface could be grown. Other faces, endings or oxygen contents can give very different values."], "caution": "Some of these results are doubtful; see the notes after them.", "substrate": {"formula": "AlInAs2", "space_group": "P-4m2", "lattice_lengths_A": [4.14, 4.14, 5.898], "face": "(001)", "cells_in_the_ending": 2, "outer_planes_before_relaxing": "In, As₂ at 1.6 Å, Al₂ at 2.9 Å", "on_the_relaxed_bare_face": "each element's outermost atom lies at a depth of 0.0 Å for In, 0.3 Å for As and 1.7 Å for Al", "hse06_gap_eV": 1.4, "r2scan_rvv10_gap_without_spin_orbit_coupling_eV": 1.22, "spin_orbit_coupling_included": true, "bare_ionisation_energy_eV": 4.91, "bare_electron_affinity_eV": 3.51}, "film": {"formula": "FeSe2", "space_group": "Pnnm", "lattice_lengths_A": [4.77, 5.745, 3.572], "face": "(101)", "cells_in_the_ending": 1, "outer_planes_before_relaxing": "Se₂, Fe₂ at 0.6 Å, Se₂ at 1.2 Å, Se₂ at 2.9 Å", "on_the_relaxed_bare_face": "each element's outermost atom lies at a depth of 0.0 Å for Se and 0.7 Å for Fe", "note": "The lattice lengths are the unstrained crystal's, and the bare levels the strained film's.", "hse06_gap_eV": 1.55, "r2scan_rvv10_gap_without_spin_orbit_coupling_eV": 0.79, "spin_orbit_coupling_included": true, "bare_ionisation_energy_eV": 5.47, "bare_electron_affinity_eV": 3.92}, "fit": "1 cell of FeSe₂(101) on 2 of AlInAs₂(001), with [10-1] along [110], in 34.3 Å² and 80 atoms; the film is strained by +1.9% and −1.8% in the plane and +0.2% along its normal", "values": {"valence_offset_eV": 0.32, "conduction_offset_eV": 0.47, "work_of_separation_J_per_m2": 0.82, "shortest_distance_across_A": 2.55, "interface_dipole_eV": 0.88, "alignment": "staggered (type II), with the lower conduction edge in AlInAs₂ and the higher valence edge in FeSe₂"}, "standard_errors": {}, "definitions": {"valence_offset_eV": "The film's valence edge less the substrate's.", "conduction_offset_eV": "The film's conduction edge less the substrate's.", "work_of_separation_J_per_m2": "The energy to part the interface into two relaxed slabs, with the film still strained.", "shortest_distance_across_A": "The shortest distance between an atom of the substrate and one of the film.", "interface_dipole_eV": "How far joining raises the film's levels against the substrate's, from where a common vacuum level puts them."}, "search": ["the learned potential PET-MAD, with D3's dispersion, relaxed 32 placings, and has a work of separation of 0.78 J/m² for this one", "AlInAs₂(001) is made neutral by a partly filled outer plane, and ends, before relaxing and in 2 cells of its face, in In, As₂ at 1.6 Å, Al₂ at 2.9 Å", "FeSe₂ ends, before relaxing and in one cell of its face, in Se₂, Fe₂ at 0.6 Å, Se₂ at 1.2 Å, Se₂ at 2.9 Å", "AlInAs₂'s indices are on its ordered cell's axes, and its (001) is the (100) face of its parent zincblende"], "other_endings": [], "bonding": "shortest distance across 2.55 Å (Fe–As, the film's atom first); contacts within 1.17 times their covalent radii and 0.7 Å of both atoms' shortest: Fe–As 5.8 per nm² at 2.55–2.65 Å, Se–In 5.8 per nm² at 2.75–2.78 Å", "structure": {"cell_A": [[4.14, 4.14, 0.0], [-4.14, 4.14, 0.0], [0.0, 0.0, 57.6]], "symbols": "In As As Al Al As As In In As As Al Al As As In In As As Al Al As As In In As As Al Al As As In Se Se Fe Fe Se Se Se Se Fe Fe Se Se Se Se Fe Fe Se Se Se Se Fe Fe Se Se Se Se Fe Fe Se Se Se Se Fe Fe Se Se Se Se Fe Fe Se Se Se Se Fe Fe Se Se", "substrate_atoms": 32, "positions_from_the_learned_potential_A": [[-0.0, 0.01, 6.86], [0.0, 5.82, 7.06], [-0.0, 2.47, 7.06], [-2.07, 6.21, 8.49], [2.07, 6.21, 8.49], [2.09, 4.14, 9.86], [-2.09, 4.14, 9.86], [0.0, 0.0, 11.46], [0.0, 4.14, 11.46], [0.0, 6.21, 13.06], [0.0, 2.07, 13.06], [2.07, 2.07, 14.41], [2.07, 6.21, 14.41], [2.07, 4.14, 15.75], [-2.07, 4.14, 15.75], [0.0, 0.0, 17.36], [0.0, 4.14, 17.36], [0.0, 6.21, 18.96], [0.0, 2.07, 18.96], [2.07, 2.07, 20.3], [2.07, 6.21, 20.3], [2.07, 4.14, 21.65], [-2.07, 4.14, 21.65], [0.0, 0.0, 23.25], [0.0, 4.14, 23.25], [0.02, 6.17, 24.89], [-0.03, 2.1, 24.85], [2.01, 2.11, 26.23], [-2.0, 2.1, 26.35], [2.56, 4.04, 27.68], [-2.55, 4.2, 27.65], [0.02, 4.47, 27.36], [-3.44, 3.8, 50.74], [1.81, 2.69, 50.74], [-0.16, 1.7, 50.01], [-0.29, 5.97, 50.01], [-1.21, 3.82, 49.64], [1.83, 4.92, 49.64], [-0.72, 6.52, 47.89], [0.38, 1.28, 47.89], [2.47, 4.46, 47.33], [-1.67, 4.47, 47.33], [1.51, 6.54, 46.71], [0.41, 3.5, 46.71], [-2.19, 5.02, 45.08], [3.03, 3.94, 45.08], [0.98, 2.97, 44.46], [0.98, 7.11, 44.47], [0.01, 5.06, 43.85], [-1.08, 2.0, 43.85], [0.46, 7.67, 42.22], [1.54, 2.45, 42.22], [-0.51, 1.48, 41.6], [-0.51, 5.62, 41.6], [-1.48, 3.57, 40.98], [1.58, 4.65, 40.98], [-1.03, 6.19, 39.35], [0.06, 0.96, 39.35], [2.14, 4.14, 38.73], [-2.0, 4.13, 38.74], [1.17, 6.22, 38.12], [0.09, 3.17, 38.12], [-2.51, 4.7, 36.49], [2.71, 3.61, 36.49], [0.65, 2.65, 35.87], [0.66, 6.79, 35.87], [-0.31, 4.74, 35.25], [-1.4, 1.68, 35.25], [0.13, 7.35, 33.62], [1.22, 2.12, 33.62], [-0.84, 1.15, 33.01], [-0.85, 5.29, 33.01], [-1.81, 3.24, 32.39], [1.25, 4.32, 32.4], [-1.38, 5.87, 30.74], [-0.26, 0.63, 30.77], [1.79, 3.86, 30.15], [-2.32, 3.78, 30.12], [0.8, 5.91, 29.63], [-0.23, 2.79, 29.61]], "relaxed_positions_A": [[-0.0, 0.01, 6.86], [0.0, 5.82, 7.06], [-0.0, 2.47, 7.06], [-2.07, 6.21, 8.49], [2.07, 6.21, 8.49], [2.09, 4.14, 9.86], [-2.09, 4.14, 9.86], [0.0, 0.0, 11.46], [0.0, 4.14, 11.46], [0.0, 6.21, 13.06], [0.0, 2.07, 13.06], [2.07, 2.07, 14.41], [2.07, 6.21, 14.41], [2.07, 4.14, 15.75], [-2.07, 4.14, 15.75], [0.0, 0.0, 17.36], [0.0, 4.14, 17.36], [0.0, 6.21, 18.96], [0.0, 2.07, 18.96], [2.07, 2.07, 20.3], [2.07, 6.21, 20.3], [2.07, 4.14, 21.65], [-2.07, 4.14, 21.65], [0.0, 0.0, 23.25], [0.0, 4.14, 23.25], [0.03, 6.18, 24.88], [-0.02, 2.09, 24.84], [2.04, 2.11, 26.22], [-2.0, 2.1, 26.34], [2.6, 4.04, 27.66], [-2.52, 4.22, 27.66], [0.05, 4.41, 27.44], [-3.46, 3.79, 50.76], [1.78, 2.68, 50.76], [-0.18, 1.7, 50.03], [-0.31, 5.96, 50.03], [-1.23, 3.81, 49.66], [1.81, 4.91, 49.66], [-0.74, 6.51, 47.91], [0.36, 1.27, 47.91], [2.45, 4.45, 47.34], [-1.69, 4.46, 47.34], [1.49, 6.54, 46.72], [0.39, 3.49, 46.72], [-2.21, 5.01, 45.1], [3.01, 3.93, 45.1], [0.95, 2.96, 44.48], [0.96, 7.1, 44.48], [-0.01, 5.05, 43.86], [-1.1, 1.99, 43.86], [0.44, 7.66, 42.23], [1.52, 2.44, 42.23], [-0.53, 1.47, 41.61], [-0.53, 5.61, 41.62], [-1.5, 3.56, 41.0], [1.55, 4.65, 41.0], [-1.05, 6.18, 39.37], [0.04, 0.95, 39.37], [2.12, 4.13, 38.75], [-2.02, 4.13, 38.75], [1.15, 6.21, 38.13], [0.07, 3.16, 38.13], [-2.53, 4.69, 36.5], [2.69, 3.61, 36.5], [0.63, 2.64, 35.88], [0.63, 6.78, 35.89], [-0.33, 4.73, 35.27], [-1.42, 1.67, 35.27], [0.11, 7.34, 33.64], [1.2, 2.12, 33.64], [-0.85, 1.15, 33.03], [-0.86, 5.29, 33.02], [-1.83, 3.24, 32.41], [1.24, 4.32, 32.41], [-1.39, 5.88, 30.76], [-0.27, 0.61, 30.79], [1.79, 3.86, 30.18], [-2.32, 3.79, 30.16], [0.8, 5.92, 29.65], [-0.24, 2.78, 29.63]], "largest_force_eV_per_A": 0.011}, "notes_on_the_results": {"warnings": ["AlInAs₂'s bare levels, and so the dipole, are those of its partly filled plane, and may be far from a real surface's. So may the line-up, where the crystals hardly bond.", "The joined cell has rearranged, moving an atom of In in AlInAs₂ by 1.7 Å, and another search could end elsewhere.", "Alone, the slab of AlInAs₂ has rearranged, moving an atom of In by 1.2 Å, much as in the joined cell. Its bare levels are that slab's, and the work is measured against it.", "The comparison with measurements had no search of the whole zone, and took every spin–orbit shift from r²SCAN, so it doesn't test how the edges of FeSe₂ are found here."]}, "run_times": ["structure search with the learned potential PET-MAD and D3 (80 atoms): 122 s on 16 vCPUs (AMD EPYC).", "r²SCAN+rVV10 potentials and edges of a bulk crystal in our DFT code, 2 runs (4 to 6 atoms): 4 to 6 s each on 16 vCPUs (AMD EPYC).", "HSE06 band edges of a bulk crystal in our DFT code, 2 runs (4 to 6 atoms): 7 to 12 s each on 16 vCPUs (AMD EPYC).", "r²SCAN+rVV10 relaxation of a slab in our DFT code, 3 runs (32 to 80 atoms): 47 to 654 s each on 16 vCPUs (AMD EPYC, Intel Xeon).", "r²SCAN+rVV10 single point of a slab in our DFT code, 3 runs (32 to 80 atoms): 23 to 273 s each on 16 vCPUs (AMD EPYC, Intel Xeon).", "HSE06 band edges of AlInAs₂, at listed points and over the zone, in our DFT code (4 atoms): 10 s on 16 vCPUs (AMD EPYC).", "HSE06 band edges of FeSe₂, at listed points and over the zone, in our DFT code (6 atoms): 11 s on 16 vCPUs (AMD EPYC)."]}